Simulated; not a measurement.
{"formula": "ScNiC", "space_group": "P4_2/mmc", "property": "Bader charges", "method": {"name": "r²SCAN, with Bader's analysis of the density", "program": "our DFT code", "known_error": "In our tests on over 100 crystals, our DFT code's and VASP's mean charges of an element differed by 0.01 e in the median, and by about 0.3 e at most, in perchlorates, where our DFT code's match a calculation with all the electrons."}, "notes": ["A Bader charge is not an oxidation state: in a salt it's usually smaller, and in an alloy it also counts how the atoms share the space.", "Our own script averages the atoms' charges, and gives any maximum of the density on a bond between two like atoms of a non-metal or metalloid to those atoms.", "Electrons between the atoms, as in an electride, count as an atom's unless the density has a maximum there."], "structure": {"cell": {"a": 3.534, "c": 6.234}, "sites": [["Sc", "2e", 0, 0, 0.25], ["Ni", "2b", 0.5, 0.5, 0], ["C", "2c", 0, 0.5, 0]], "relaxed_in": "r²SCAN", "starting_structure": "a guess, made by putting other elements into a structure that a learned potential had relaxed, and scaling its cell"}, "values": {"mean_charges_e": {"Sc": 1.73, "Ni": -0.08, "C": -1.65}, "mean_basin_volumes_Å3": {"Sc": 10.2, "Ni": 15.3, "C": 13.4}}, "ground_state": {"method": "r²SCAN", "program": "our DFT code", "energy_above_hull_meV_per_atom": 37, "magnetic_order": "none"}, "run_times": {"this_property": ["Our DFT code, r²SCAN single point with Bader charges (6 atoms, 1,152 k-points): 17 s on 4 vCPUs (Intel Xeon)."]}}